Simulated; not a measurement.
{"series": "Wet etching by ClO⁻, as an oxidant, with 3 further water molecules: Si–H, with OH or GeH₃ on the centre", "what_changes": "the number of GeH₃ groups on the centre", "about": "These values are gathered from the members' own records, and the series may have further members that aren't given here. A pair of members is compared in the methods that have both. The methods disagree on it if two put it in opposite orders, each by more than any stated margin, and it's otherwise too close to tell if one is within that margin. Signs are counted likewise. A percentage is null where the mean size is within the margin. Agreement between methods doesn't show that they're right.", "quantities": [{"quantity": "the free-energy barrier at 25 °C, in kJ/mol, as the largest rise from the separate reactants, their complex or an intermediate", "methods_and_checks": ["Each cluster is a free molecule, whose name gives the bond that breaks after a dash, or as atoms 1 and 2 of its SMILES, and one step's rate isn't a film's etch rate. The functionals' values are def2-TZVPD single points by PySCF 2.15.1, in SMD water unless another continuum is named, on B3LYP-D4's structures, which a learned potential proposed, and with B3LYP-D4's vibrations. Any CCSD(T) is Psi4 1.11's DLPNO, with MP2's correction to the basis limit and ωB97M-V's solvation. The separate reactants are the cluster alone, and the etchant with its waters, each at 1 mol/L but for water, which is pure. Every method's barrier is along the path whose top is the lowest found by ωB97M-V, though it may start from a minimum beside that path, and every method's highest free energy is on that same path, which needn't be the lowest by the other methods. These calculations missed their check against measurements. ωB97M-V's barriers are 13 kJ/mol (17%) off on average for molecules in water, and order 49 of 53 clearly different pairs rightly, but its differences are about as far off as the measured ones are large. Against films' etch rates it's 27 kJ/mol (30%) off for Si, Ge and their compounds, and 44 (54%) too low for metals' oxides. It orders only 24 of 35 clear pairs of films rightly, and wrongly makes nitride faster than silica in dilute HF, and Ge slower than Si in H₂O₂.", "The products' complex is the lowest oxidised form that was found, which may lie further steps beyond the last saddle.", "The search sought only the transfer of the oxidant's O, and not of its Cl, which may be much faster."], "members": [{"member": "Si(OH)₃–H", "note": "Oxidation in several steps.", "ωB97M-V": 72.5, "PBE0-D3(BJ)": 57.2, "r²SCAN-D4": 30.8, "LC-ωPBE-D3(BJ)": 96.0, "CCSD(T)": 70.3, "ωB97M-V in C-PCM": 67.7}, {"member": "Si(GeH₃)₃–H", "note": "Oxidation in several steps.", "ωB97M-V": 100.2, "PBE0-D3(BJ)": 79.1, "r²SCAN-D4": 50.8, "LC-ωPBE-D3(BJ)": 128.1, "ωB97M-V in C-PCM": 92.3}], "agreement": {"margin": 4.0, "all methods": {"on_each_member's_sign": {"agree": 2, "disagree": 0}, "on_each_pair's_order": {"agree": 1, "disagree": 0}}, "PBE0-D3(BJ) against ωB97M-V": {"on_each_member's_sign": {"agree": 2, "disagree": 0}, "on_each_pair's_order": {"agree": 1, "disagree": 0}, "mean_difference": -18.2, "mean_absolute_difference_as_percent_of_the_mean_size": 21.1, "mean_absolute_difference_in_changes_between_members_as_percent_of_their_mean_size": 20.9}, "r²SCAN-D4 against ωB97M-V": {"on_each_member's_sign": {"agree": 2, "disagree": 0}, "on_each_pair's_order": {"agree": 1, "disagree": 0}, "mean_difference": -45.6, "mean_absolute_difference_as_percent_of_the_mean_size": 52.8, "mean_absolute_difference_in_changes_between_members_as_percent_of_their_mean_size": 27.8}, "LC-ωPBE-D3(BJ) against ωB97M-V": {"on_each_member's_sign": {"agree": 2, "disagree": 0}, "on_each_pair's_order": {"agree": 1, "disagree": 0}, "mean_difference": 25.7, "mean_absolute_difference_as_percent_of_the_mean_size": 29.8, "mean_absolute_difference_in_changes_between_members_as_percent_of_their_mean_size": 15.9}, "ωB97M-V in C-PCM against ωB97M-V": {"on_each_member's_sign": {"agree": 2, "disagree": 0}, "on_each_pair's_order": {"agree": 1, "disagree": 0}, "mean_difference": -6.35, "mean_absolute_difference_as_percent_of_the_mean_size": 7.4, "mean_absolute_difference_in_changes_between_members_as_percent_of_their_mean_size": 11.2}}}, {"quantity": "the path's highest free energy above the separate reactants at 25 °C, in kJ/mol", "methods_and_checks": ["Each cluster is a free molecule, whose name gives the bond that breaks after a dash, or as atoms 1 and 2 of its SMILES, and one step's rate isn't a film's etch rate. The functionals' values are def2-TZVPD single points by PySCF 2.15.1, in SMD water unless another continuum is named, on B3LYP-D4's structures, which a learned potential proposed, and with B3LYP-D4's vibrations. Any CCSD(T) is Psi4 1.11's DLPNO, with MP2's correction to the basis limit and ωB97M-V's solvation. The separate reactants are the cluster alone, and the etchant with its waters, each at 1 mol/L but for water, which is pure. Every method's barrier is along the path whose top is the lowest found by ωB97M-V, though it may start from a minimum beside that path, and every method's highest free energy is on that same path, which needn't be the lowest by the other methods. These calculations missed their check against measurements. ωB97M-V's barriers are 13 kJ/mol (17%) off on average for molecules in water, and order 49 of 53 clearly different pairs rightly, but its differences are about as far off as the measured ones are large. Against films' etch rates it's 27 kJ/mol (30%) off for Si, Ge and their compounds, and 44 (54%) too low for metals' oxides. It orders only 24 of 35 clear pairs of films rightly, and wrongly makes nitride faster than silica in dilute HF, and Ge slower than Si in H₂O₂.", "The products' complex is the lowest oxidised form that was found, which may lie further steps beyond the last saddle.", "The search sought only the transfer of the oxidant's O, and not of its Cl, which may be much faster."], "members": [{"member": "Si(OH)₃–H", "ωB97M-V": 72.5, "PBE0-D3(BJ)": 57.2, "r²SCAN-D4": 29.6, "LC-ωPBE-D3(BJ)": 96.0, "CCSD(T)": 70.3, "ωB97M-V in C-PCM": 67.7}, {"member": "Si(GeH₃)₃–H", "ωB97M-V": 100.2, "PBE0-D3(BJ)": 79.1, "r²SCAN-D4": 50.8, "LC-ωPBE-D3(BJ)": 128.1, "ωB97M-V in C-PCM": 92.3}], "agreement": {"margin": 4.0, "all methods": {"on_each_member's_sign": {"agree": 2, "disagree": 0}, "on_each_pair's_order": {"agree": 1, "disagree": 0}}, "PBE0-D3(BJ) against ωB97M-V": {"on_each_member's_sign": {"agree": 2, "disagree": 0}, "on_each_pair's_order": {"agree": 1, "disagree": 0}, "mean_difference": -18.2, "mean_absolute_difference_as_percent_of_the_mean_size": 21.1, "mean_absolute_difference_in_changes_between_members_as_percent_of_their_mean_size": 20.9}, "r²SCAN-D4 against ωB97M-V": {"on_each_member's_sign": {"agree": 2, "disagree": 0}, "on_each_pair's_order": {"agree": 1, "disagree": 0}, "mean_difference": -46.2, "mean_absolute_difference_as_percent_of_the_mean_size": 53.4, "mean_absolute_difference_in_changes_between_members_as_percent_of_their_mean_size": 23.5}, "LC-ωPBE-D3(BJ) against ωB97M-V": {"on_each_member's_sign": {"agree": 2, "disagree": 0}, "on_each_pair's_order": {"agree": 1, "disagree": 0}, "mean_difference": 25.7, "mean_absolute_difference_as_percent_of_the_mean_size": 29.8, "mean_absolute_difference_in_changes_between_members_as_percent_of_their_mean_size": 15.9}, "ωB97M-V in C-PCM against ωB97M-V": {"on_each_member's_sign": {"agree": 2, "disagree": 0}, "on_each_pair's_order": {"agree": 1, "disagree": 0}, "mean_difference": -6.35, "mean_absolute_difference_as_percent_of_the_mean_size": 7.4, "mean_absolute_difference_in_changes_between_members_as_percent_of_their_mean_size": 11.2}}}]}